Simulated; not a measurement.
{"formula": "Fr3LaF6", "space_group": "C2/m", "property": "orbital make-up of the electronic states", "method": {"name": "r²SCAN, with Löwdin's projections of the states", "program": "our DFT code", "known_error": "In our tests on 61 crystals, our DFT code and VASP agreed within 0.05 eV on a centre and 1 point on a share nine times in ten, but another choice of orbitals often changes a share by 10 to 60% of itself, and typically moves a centre by 0.1 eV, or by 0.3 for an early metal's d and 0.7 for a metal's p."}, "notes": ["Our DFT code projects the states on free atoms' orbitals, made orthogonal by Löwdin's method, and our own script averages over energy, so counts and shares are approximate.", "A shell's centre is the mean energy of the middle 80% of its filled states, over all its element's atoms, and its marks are the means around their 10% and 90% points. Its count includes its share of the bonds, so a formally empty shell has one too.", "What a shell has below the lowest energy that is counted, as in the 2s bands of N, O and F, is left out, so its count can be short.", "Energies are from the valence-band top, and states are counted down to −12 eV. A shell may have gaps between its marks, so its centre is a mean and needn't be a level. Weight in a distant band can pull a mark far out, and the centre too.", "The shares of the highest filled and the lowest empty state are means over any states that are degenerate with them. Those within 0.3 eV can differ, since a flatter band nearby can outweigh that state.", "The d shell of La is wide enough to take in part of the neighbours' states, so its weight in the filled states can be too high.", "The f shell of La is empty in the free atom, so its count is mixed in from other states, and its weight in the filled states depends much on the projection.", "The values leave out spin–orbit coupling.", "The remaining notes are on the crystal's structure and ground state.", "Nearly all the compounds of Fr from which the hull is built are copies of like elements' compounds, so a missing competing phase is likelier than usual.", "The gap of a halide in r²SCAN is typically 25 to 35% too narrow, by our tests.", "With spin–orbit coupling a gap in r²SCAN is usually too narrow, so it needn't be nearer the real one than the gap without."], "caution": "Some of these results are doubtful; see the notes after them.", "structure": {"cell": {"a": 12.303, "b": 7.14, "c": 7.366, "beta": 123.88}, "sites": [["Fr", "2a", 0, 0, 0], ["Fr", "4i", 0.2452, 0, 0.7292], ["La", "2d", 0, 0.5, 0.5], ["F", "4i", 0.2903, 0, 0.1797], ["F", "8j", 0.0677, 0.2726, 0.3559]], "relaxed_in": "r²SCAN", "starting_structure": "a guess, made by putting other elements into another crystal's structure, with its cell estimated from like compounds, by learned potentials and a fit to DFT's volumes"}, "values": {"filled_shells": {"La 5d": {"electrons_per_atom": 1.0, "centre_eV": -1.34, "lower_mark_eV": -2.9, "upper_mark_eV": -1.0}, "La 4f": {"electrons_per_atom": 0.2, "centre_eV": -0.62, "lower_mark_eV": -1.2, "upper_mark_eV": -0.2}, "F 2p": {"electrons_per_atom": 5.7, "centre_eV": -0.82, "lower_mark_eV": -1.9, "upper_mark_eV": -0.3}}, "shares_within_0.3_eV_of_the_valence_band_top_percent": {"F 2p": 87, "La 4f": 1, "the rest": 12}, "shares_within_0.3_eV_of_the_conduction_band_bottom_percent": {"F 2p": 1, "La 5d": 1, "the rest": 98}, "shares_of_the_highest_filled_state_percent": {"F 2p": 84, "La 4f": 1, "the rest": 15}, "shares_of_the_lowest_empty_state_percent": {"La 5d": 1, "the rest": 99}}, "ground_state": {"method": "r²SCAN", "program": "our DFT code", "energy_above_hull_meV_per_atom": 21, "magnetic_order": "none"}, "notes_on_the_results": {"notes": ["The rest of the states lies in shells that aren't named, such as most elements' outer s, or in no orbital, as between the atoms. At the conduction-band bottom it is so large that the named shells are a poor description. Most metals' empty p shells aren't projected on, so their neighbours' counts and shares take in part of that weight."]}, "run_times": {"this_property": ["Our DFT code, r²SCAN single point with density of states (10 atoms, 100 k-points, 900-point k-mesh for the density of states): 59 s on 16 vCPUs (Intel Xeon)."]}}